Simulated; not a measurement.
{"series": "Cu in conducting borides, oxides and phosphides, between the sites", "what_changes": "the host", "about": "These values are gathered from the members' own records, and the series may have further members that aren't given here. A pair of members is compared in the methods that have both. The methods disagree on it if two put it in opposite orders, each by more than any stated margin, and it's otherwise too close to tell if one is within that margin. Signs are counted likewise. A percentage is null where the mean size is within the margin. Agreement between methods doesn't show that they're right.", "quantities": [{"quantity": "the solution energy from the guest's element, in eV", "methods_and_checks": [{"for": ["TiB₂", "ZrB₂", "NbB₂", "MoP", "HfB₂", "TaB₂", "IrO₂"], "about": "Calculated in the DFT code at 0 K, at r²SCAN's structures, which began from a learned potential's search. The other methods are single points. These solution energies haven't been checked against measurements."}, {"for": ["RuO₂"], "about": "The other methods are single points. These solution energies haven't been checked against measurements."}], "members": [{"member": "TiB₂", "note": "In its lowest form the guest has taken a host atom's site, and pushed that atom out. Its own record lists a doubt.", "r²SCAN": 8.04, "PBEsol": 7.93, "RPBE": 7.88, "optB86b-vdW": 7.93}, {"member": "ZrB₂", "note": "In its lowest form the guest has taken a host atom's site, and pushed that atom out. Its own record lists a doubt.", "r²SCAN": 6.57, "PBEsol": 6.76, "RPBE": 6.54, "optB86b-vdW": 6.6}, {"member": "NbB₂", "note": "In its lowest form the guest has taken a host atom's site, and pushed that atom out. Its own record lists a doubt.", "r²SCAN": 6.04, "PBEsol": 6.21, "RPBE": 6.04, "optB86b-vdW": 6.05}, {"member": "MoP", "r²SCAN": 3.24, "PBEsol": 3.27, "RPBE": 3.32, "optB86b-vdW": 3.29}, {"member": "RuO₂"}, {"member": "HfB₂", "note": "In its lowest form the guest has taken a host atom's site, and pushed that atom out. Its own record lists a doubt.", "r²SCAN": 7.31, "PBEsol": 7.4, "RPBE": 7.08, "optB86b-vdW": 7.22}, {"member": "TaB₂", "note": "In its lowest form the guest has taken a host atom's site, and pushed that atom out. Its own record lists a doubt.", "r²SCAN": 5.84, "PBEsol": 6.01, "RPBE": 5.73, "optB86b-vdW": 5.82}, {"member": "IrO₂", "r²SCAN": 2.83, "PBEsol": 3.11, "RPBE": 3.09, "optB86b-vdW": 2.99}]}, {"quantity": "the migration barrier as an interstitial, along the easiest direction, in eV", "methods_and_checks": [{"for": ["TiB₂", "ZrB₂", "NbB₂", "MoP", "HfB₂", "TaB₂", "IrO₂"], "about": "Calculated in the DFT code at 0 K, at r²SCAN's structures, which began from a learned potential's search. The other methods are single points. Interstitials' barriers in compounds haven't been checked against measurements."}, {"for": ["RuO₂"], "about": "The other methods are single points. Interstitials' barriers in compounds haven't been checked against measurements."}], "members": [{"member": "TiB₂", "note": "In its lowest form the guest has taken a host atom's site, and pushed that atom out. Its own record lists a doubt.", "r²SCAN": 1.01, "PBEsol": 1.04, "RPBE": 1.04, "optB86b-vdW": 0.96}, {"member": "ZrB₂", "note": "In its lowest form the guest has taken a host atom's site, and pushed that atom out. Its own record lists a doubt.", "r²SCAN": 2.52, "PBEsol": 2.26, "RPBE": 2.54, "optB86b-vdW": 2.41}, {"member": "NbB₂", "note": "In its lowest form the guest has taken a host atom's site, and pushed that atom out. Its own record lists a doubt.", "r²SCAN": 2.82, "PBEsol": 2.68, "RPBE": 2.74, "optB86b-vdW": 2.68}, {"member": "MoP", "r²SCAN": 2.07, "PBEsol": 2.02, "RPBE": 1.88, "optB86b-vdW": 1.92}, {"member": "RuO₂"}, {"member": "HfB₂", "note": "In its lowest form the guest has taken a host atom's site, and pushed that atom out. Its own record lists a doubt.", "r²SCAN": 2.66, "PBEsol": 2.44, "RPBE": 2.79, "optB86b-vdW": 2.59}, {"member": "TaB₂", "note": "In its lowest form the guest has taken a host atom's site, and pushed that atom out. Its own record lists a doubt.", "r²SCAN": 3.5, "PBEsol": 3.32, "RPBE": 3.42, "optB86b-vdW": 3.32}, {"member": "IrO₂", "note": "Its own record lists a doubt.", "r²SCAN": 0.07, "PBEsol": 0.09, "RPBE": 0.07, "optB86b-vdW": 0.08}]}]}